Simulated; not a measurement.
{"formula": "Sr6Sc2Al4O15", "space_group": "C2", "property": "orbital make-up of the electronic states", "method": {"name": "r²SCAN, with Löwdin's projections of the states", "program": "our DFT code", "known_error": "In our tests on 61 crystals, our DFT code and VASP agreed within 0.05 eV on a centre and 1 point on a share nine times in ten, but another choice of orbitals often changes a share by 10 to 60% of itself, and typically moves a centre by 0.1 eV, or by 0.3 for an early metal's d and 0.7 for a metal's p."}, "notes": ["Our DFT code projects the states on free atoms' orbitals, made orthogonal by Löwdin's method, and our own script averages over energy, so counts and shares are approximate.", "A shell's centre is the mean energy of the middle 80% of its filled states, over all its element's atoms, and its marks are the means around their 10% and 90% points. Its count includes its share of the bonds, so a formally empty shell has one too.", "What a shell has below the lowest energy that is counted, as in the 2s bands of N, O and F, is left out, so its count can be short.", "Energies are from the valence-band top, and states are counted down to −12 eV. A shell may have gaps between its marks, so its centre is a mean and needn't be a level. Weight in a distant band can pull a mark far out, and the centre too.", "The shares of the highest filled and the lowest empty state are means over any states that are degenerate with them. Those within 0.3 eV can differ, since a flatter band nearby can outweigh that state.", "The empty d shell of Sr is projected on for the shares, and not for the counts.", "The d shells of Sr and Sc are wide enough to take in part of the neighbours' states, so their weight in the filled states can be too high.", "The remaining notes are on the crystal's structure and ground state.", "The gap in r²SCAN is typically 20 to 30% too narrow, by our tests."], "caution": "Some of these results are doubtful; see the notes after them.", "structure": {"cell": {"a": 17.215, "b": 5.626, "c": 7.559, "beta": 91.33}, "sites": [["Sr", "2a", 0, 0, 0], ["Sr", "2b", 0, 0.9401, 0.5], ["Sr", "4c", 0.1621, 0.5464, 0.9722], ["Sr", "4c", 0.1736, 0.5268, 0.4983], ["Sc", "4c", 0.1583, 0.0263, 0.2489], ["Al", "4c", 0.0153, 0.5007, 0.2283], ["Al", "4c", 0.1923, 0.0352, 0.7552], ["O", "2a", 0, 0.4846, 0], ["O", "4c", 0.0549, 0.2225, 0.2779], ["O", "4c", 0.0707, 0.6064, 0.6894], ["O", "4c", 0.0874, 0.7222, 0.2537], ["O", "4c", 0.1401, 0.03, 0.9535], ["O", "4c", 0.1616, 0.0296, 0.5303], ["O", "4c", 0.2383, 0.3012, 0.2278], ["O", "4c", 0.2472, 0.3006, 0.7664]], "relaxed_in": "r²SCAN", "starting_structure": "a guess, made by putting other elements into another crystal's structure, and relaxing or resizing it with learned potentials"}, "values": {"filled_shells": {"Sc 3d": {"electrons_per_atom": 1.2, "centre_eV": -2.32, "lower_mark_eV": -3.6, "upper_mark_eV": -1.1}, "Al 3p": {"electrons_per_atom": 0.7, "centre_eV": -2.57, "lower_mark_eV": -3.4, "upper_mark_eV": -1.1}, "O 2p": {"electrons_per_atom": 5.2, "centre_eV": -1.6, "lower_mark_eV": -3.4, "upper_mark_eV": -0.3}}, "shares_within_0.3_eV_of_the_valence_band_top_percent": {"O 2p": 94, "Sr 4d": 3, "the rest": 2}, "shares_within_0.3_eV_of_the_conduction_band_bottom_percent": {"Sr 4d": 17, "Sc 3d": 15, "O 2p": 7, "Al 3p": 6, "the rest": 55}, "shares_of_the_highest_filled_state_percent": {"O 2p": 97, "Sr 4d": 1, "Al 3p": 1, "the rest": 1}, "shares_of_the_lowest_empty_state_percent": {"Sr 4d": 15, "Sc 3d": 11, "Al 3p": 6, "O 2p": 4, "the rest": 64}}, "ground_state": {"method": "r²SCAN", "program": "our DFT code", "energy_above_hull_meV_per_atom": 0, "magnetic_order": "none"}, "notes_on_the_results": {"notes": ["The rest of the states lies in shells that aren't named, such as most elements' outer s, or in no orbital, as between the atoms. At the conduction-band bottom it is so large that the named shells are a poor description. Most metals' empty p shells aren't projected on, so their neighbours' counts and shares take in part of that weight."]}, "run_times": {"this_property": ["Our DFT code, r²SCAN single point with density of states, 2 runs (27 atoms, 100 k-points, 968-point k-mesh for the density of states): 2.9 to 3.2 min each on 16 vCPUs (AMD EPYC).", "Of these, the runs added for the analysis of the shells (methods run: r²SCAN) used 47 vCPU-minutes.", "Of these, the runs added for the analysis of the band edges (methods run: r²SCAN) used 52 vCPU-minutes.", "A calculation may also rest on runs that weren't added for it."]}}